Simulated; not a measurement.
{"material": "Pm-3m TiRe(100) on I-42d CdSiAs₂(101)", "family": "metals on semiconductors and insulators", "design": {"substrate": "CdSiAs2", "film": "TiRe", "fit": 1}, "method": "One abrupt interface between two stoichiometric slabs in vacuum, at 0 K, with the film strained to the substrate. Indices are on the axes of each space group's standard setting. Each crystal was relaxed beforehand in r²SCAN+rVV10 in VASP. The learned potential PET-MAD ranked its faces and endings, and with D3 chose the arrangement, and but for magnetic metals and some other magnets set the film's thinning and inner displacements and each slab's far face, which DFT holds as they are. r²SCAN+rVV10 in our DFT code (PAW, 480 eV, dipole correction) relaxed up to 6 Å on each side of the interface, and the same atoms of each slab alone, for up to three pairs of endings. The values are those of the pair with the highest work of separation less the cost of its two cuts, which is the potential's less what the bare slabs gain in DFT. Band edges are those of the unstrained bulk crystals in HSE06, plus any spin–orbit shift from r²SCAN in VASP, lined up by the atoms' potentials in each slab's middle, and followed to the interface along any field there.", "check_against_measurements": {"summary": "The barriers were compared with published measurements on 249 pairs, whatever face was measured and with a pair's two barriers related by its measured gap, and were 0.45 eV off for electrons and 0.53 for holes (root mean square), with the largest misses on wide gaps. Their differences between two substrates under one metal beat predicting none, though for electrons only narrowly without the gaps of over 5 eV, but those between two metals on one substrate didn't: they were 0.44 eV off against 0.38, though 70% of those measured at 0.2 eV or more had the right sign. The works were compared with those of 62 pairs, mostly from liquid drops on ceramics or glass and then raised by 28% (the median by which the solid metals' calculated surface energies exceed their liquids' measured surface tensions), and were 0.76 J/m² too high on average, most of all on nitrides, SiC and diamond, and their differences were worse than predicting none (1.04 against 0.54 J/m²). The dipole is unchecked. Where two metals' barriers were calculated to differ by 0.65 eV or more, the measured difference was typically a third of that, so a ranking of metals is the calculation's, and may not hold in real contacts. The 25 electron barriers that were calculated at 0.6 eV or less, with 1.5 eV or more for holes, were 0.5 eV too low on average. About a fifth of the library was added after this comparison: most of its magnets, ordered alloys and semimetals, every crystal of over 24 atoms, and those with Pr, Nd or a noble gas. Eleven electron barriers with those metals, seven of them Cr's, were then 0.77 eV off, or 0.43 without Cr on BN, which was 2.2 eV too low. Three more were stopped unfinished.", "properties": {"electron barrier": {"bar": "missed, with an error in a change of substrate of 0.63 eV, against a bar of 0.40 and 1.31 for predicting no change", "least_change_taken_as_resolved": "0.65 eV"}, "hole barrier": {"bar": "missed, with an error in a change of substrate of 0.80 eV, against a bar of 0.40 and 1.71 for predicting no change", "least_change_taken_as_resolved": "0.8 eV"}}, "failed": {"a barrier's change between two metals on one substrate": "an error of 0.44 eV, against a bar of 0.40 and 0.38 for predicting no change", "work of separation": "an error in a change of 1.04 J/m², against a bar of 0.45 and 0.54 for predicting no change"}}, "known_limit": "Against measurements of liquid metals on crystals with a gap, this method's works of separation did worse than predicting no change. They are those of ideal, clean faces, and can be many times the measured ones, above all on diamond, SiC and nitrides. Our DFT code often warns that a k-mesh, which is shifted off Γ, lacks the crystal's symmetry. For 107 bulk crystals with that warning, the HSE06 gaps were within 0.1 eV of VASP's. Its effect on the slabs is untested.", "warnings": ["Nothing tests how far the two crystals would react in time, or whether this interface could be grown. Other faces, endings or oxygen contents can give very different values."], "caution": "Some of these results are doubtful; see the notes after them.", "substrate": {"formula": "CdSiAs2", "space_group": "I-42d", "lattice_lengths_A": [5.9, 5.9, 10.918], "face": "(101)", "cells_in_the_ending": 2, "outer_planes_before_relaxing": "Cd, As at 0.6 Å, Cd at 1.3 Å, As₂ at 2.2 Å", "on_the_relaxed_bare_face": "each element's outermost atom lies at a depth of 0.0 Å for As, 0.5 Å for Cd and 2.1 Å for Si", "hse06_gap_eV": 1.45, "r2scan_rvv10_gap_without_spin_orbit_coupling_eV": 1.13, "spin_orbit_coupling_included": true, "bare_ionisation_energy_eV": 5.1, "bare_electron_affinity_eV": 3.65}, "film": {"formula": "TiRe", "space_group": "Pm-3m", "lattice_lengths_A": [3.097, 3.097, 3.097], "face": "(100)", "cells_in_the_ending": 1, "outer_planes_before_relaxing": "Re, Ti at 1.5 Å", "on_the_relaxed_bare_face": "each element's outermost atom lies at a depth of 0.0 Å for Re and 1.6 Å for Ti", "note": "The lattice lengths are the unstrained crystal's, and the bare levels the strained film's.", "bare_work_function_eV": 4.71}, "fit": "8 cells of TiRe(100) on 2 of CdSiAs₂(101), with [010] along [010], in 73.2 Å² and 144 atoms; the film is strained by +0.2% and −4.7% in the plane and +2.7% along its normal", "values": {"electron_barrier_eV": 0.75, "hole_barrier_eV": 0.7, "work_of_separation_J_per_m2": 3.09, "shortest_distance_across_A": 2.44, "interface_dipole_eV": 0.31}, "standard_errors": {}, "definitions": {"electron_barrier_eV": "The substrate's conduction edge less the Fermi level.", "hole_barrier_eV": "The Fermi level less the substrate's valence edge.", "work_of_separation_J_per_m2": "The energy to part the interface into two relaxed slabs, with the film still strained.", "shortest_distance_across_A": "The shortest distance between an atom of the substrate and one of the film.", "interface_dipole_eV": "How far joining raises the film's levels against the substrate's, from where a common vacuum level puts them."}, "search": ["the learned potential PET-MAD, with D3's dispersion, relaxed 32 placings of 2 pairs of endings, and has a work of separation of 3.29 J/m² for this one", "CdSiAs₂(101) is made neutral by a partly filled outer plane, and ends, before relaxing and in 2 cells of its face, in Cd, As at 0.6 Å, Cd at 1.3 Å, As₂ at 2.2 Å", "TiRe ends, before relaxing and in one cell of its face, in Re, Ti at 1.5 Å"], "other_endings": ["in the same DFT with TiRe ending in Ti, Re at 1.5 Å, which ranks 1.11 J/m² behind: electron barrier 0.79 eV, hole barrier 0.66 eV, dipole −0.74 eV and work of separation 2.24 J/m², with a bare work function of 3.71 eV for TiRe and Ti–As nearest across (its joined cell's furthest atom, of Cd, moved 3.05 Å; less sure, for a rearranged joined cell and the start of a reaction or of mixing)"], "bonding": "shortest distance across 2.44 Å (Re–As, the film's atom first); contacts within 1.17 times their covalent radii and 0.7 Å of both atoms' shortest: Re–As 20.5 per nm² at 2.44–2.85 Å, Re–Si 6.8 per nm² at 2.46–2.53 Å, Ti–As 4.1 per nm² at 2.67–3.02 Å, Re–Cd 8.2 per nm² at 2.73–2.94 Å, Ti–Si 1.4 per nm² at 2.91 Å, Ti–Cd 1.4 per nm² at 3.34 Å", "structure": {"cell_A": [[5.9, 0.0, 0.0], [0.0, 12.41, 0.0], [0.0, 0.0, 51.2]], "symbols": "Cd As Cd As As Si Si As As Si Si As As Cd Cd As As Cd Cd As As Si Si As As Si Si As As Cd Cd As As Cd Cd As As Si Si As As Si Si As As Cd Cd As As Cd Cd As As Si Si As As Si Si As As Cd Cd As As Cd Cd As As Si Si As As Si Si As As Cd As Cd Ti Re Ti Re Ti Re Ti Re Ti Re Ti Re Ti Re Ti Re Ti Re Ti Re Ti Re Ti Re Ti Re Ti Re Ti Re Ti Re Ti Re Ti Re Ti Re Ti Re Ti Re Ti Re Ti Re Ti Re Ti Re Ti Re Ti Re Ti Re Ti Re Ti Re Ti Re Ti Re", "substrate_atoms": 80, "positions_from_the_learned_potential_A": [[2.83, 5.12, 7.33], [0.9, 6.64, 6.86], [2.5, 8.33, 8.13], [1.25, 10.63, 8.42], [4.67, 3.94, 8.58], [2.62, 12.16, 9.51], [0.03, 5.95, 8.93], [4.63, 7.86, 9.62], [1.67, 1.82, 9.34], [5.86, 9.78, 10.23], [3.01, 3.57, 10.27], [4.48, 11.65, 10.75], [1.49, 5.36, 10.73], [0.1, 1.31, 11.47], [2.93, 7.39, 11.59], [1.22, 9.31, 12.19], [4.2, 3.09, 12.23], [2.95, 11.2, 12.85], [0.0, 4.99, 12.85], [1.48, 0.8, 13.71], [4.42, 7.01, 13.71], [2.95, 2.59, 14.15], [0.0, 8.8, 14.15], [4.66, 10.7, 14.8], [1.71, 4.5, 14.8], [0.0, 0.19, 15.45], [2.95, 6.4, 15.45], [4.42, 1.98, 15.88], [1.48, 8.19, 15.88], [0.0, 4.0, 16.74], [2.95, 10.2, 16.74], [1.24, 12.1, 17.39], [4.19, 5.9, 17.39], [2.95, 1.59, 18.04], [0.0, 7.8, 18.04], [1.48, 3.61, 18.9], [4.42, 9.81, 18.9], [2.95, 5.4, 19.34], [0.0, 11.6, 19.34], [4.66, 1.09, 19.99], [1.71, 7.3, 19.99], [0.0, 3.0, 20.64], [2.95, 9.2, 20.64], [4.42, 4.79, 21.07], [1.48, 10.99, 21.07], [0.0, 6.8, 21.93], [2.95, 0.6, 21.93], [1.24, 2.5, 22.58], [4.19, 8.7, 22.58], [2.95, 4.4, 23.23], [0.0, 10.6, 23.23], [1.48, 6.41, 24.09], [4.42, 0.21, 24.09], [2.95, 8.2, 24.53], [0.0, 2.0, 24.53], [4.66, 3.9, 25.18], [1.71, 10.1, 25.18], [0.0, 5.8, 25.83], [2.95, 12.01, 25.83], [4.42, 7.59, 26.27], [1.48, 1.38, 26.27], [0.0, 9.61, 27.12], [2.95, 3.4, 27.12], [1.34, 5.35, 27.71], [4.13, 11.5, 27.73], [2.86, 7.37, 28.5], [5.83, 0.98, 28.44], [1.33, 9.27, 29.58], [4.43, 3.07, 29.23], [2.97, 11.0, 29.7], [0.03, 4.91, 29.59], [4.96, 6.96, 30.15], [1.6, 0.35, 30.57], [0.93, 8.47, 32.06], [2.65, 2.49, 30.84], [3.72, 8.51, 32.14], [0.89, 5.0, 31.98], [5.19, 10.91, 30.88], [4.22, 1.66, 32.33], [3.72, 5.1, 31.49], [0.92, 1.96, 44.34], [2.39, 0.41, 42.9], [0.91, 1.97, 41.26], [2.39, 0.41, 39.69], [0.91, 1.99, 38.11], [2.4, 0.46, 36.58], [0.93, 1.97, 34.93], [2.17, 0.2, 33.22], [0.92, 11.27, 44.34], [2.39, 9.72, 42.9], [0.91, 11.27, 41.26], [2.39, 9.72, 39.69], [0.91, 11.27, 38.18], [2.39, 9.69, 36.59], [0.92, 11.24, 35.26], [2.29, 10.08, 33.47], [0.92, 8.17, 44.34], [2.39, 6.62, 42.9], [0.91, 8.17, 41.26], [2.39, 6.62, 39.69], [0.91, 8.14, 38.12], [2.38, 6.6, 36.46], [0.89, 8.17, 34.96], [2.29, 6.77, 33.27], [0.92, 5.07, 44.34], [2.39, 3.51, 42.9], [0.91, 5.07, 41.26], [2.39, 3.51, 39.69], [0.91, 5.07, 38.08], [2.39, 3.53, 36.46], [0.91, 5.1, 34.92], [2.38, 3.38, 33.2], [3.87, 1.96, 44.34], [5.34, 0.41, 42.9], [3.86, 1.97, 41.26], [5.34, 0.41, 39.69], [3.87, 1.99, 38.11], [5.34, 0.44, 36.56], [3.86, 1.92, 34.95], [5.63, 12.4, 33.4], [3.87, 11.27, 44.34], [5.34, 9.72, 42.9], [3.86, 11.27, 41.26], [5.34, 9.72, 39.69], [3.86, 11.28, 38.16], [5.31, 9.68, 36.59], [3.86, 11.29, 35.12], [5.35, 9.84, 33.48], [3.87, 8.17, 44.34], [5.34, 6.62, 42.9], [3.86, 8.17, 41.26], [5.34, 6.62, 39.69], [3.85, 8.15, 38.12], [5.32, 6.61, 36.47], [3.83, 8.19, 34.96], [5.31, 6.76, 33.14], [3.87, 5.07, 44.34], [5.34, 3.51, 42.9], [3.86, 5.07, 41.26], [5.34, 3.51, 39.69], [3.86, 5.06, 38.07], [5.33, 3.54, 36.45], [3.85, 5.07, 34.81], [5.39, 3.54, 33.41]], "relaxed_positions_A": [[2.83, 5.12, 7.33], [0.9, 6.64, 6.86], [2.5, 8.33, 8.13], [1.25, 10.63, 8.42], [4.67, 3.94, 8.58], [2.62, 12.16, 9.51], [0.03, 5.95, 8.93], [4.63, 7.86, 9.62], [1.67, 1.82, 9.34], [5.86, 9.78, 10.23], [3.01, 3.57, 10.27], [4.48, 11.65, 10.75], [1.49, 5.36, 10.73], [0.1, 1.31, 11.47], [2.93, 7.39, 11.59], [1.22, 9.31, 12.19], [4.2, 3.09, 12.23], [2.95, 11.2, 12.85], [0.0, 4.99, 12.85], [1.48, 0.8, 13.71], [4.42, 7.01, 13.71], [2.95, 2.59, 14.15], [0.0, 8.8, 14.15], [4.66, 10.7, 14.8], [1.71, 4.5, 14.8], [0.0, 0.19, 15.45], [2.95, 6.4, 15.45], [4.42, 1.98, 15.88], [1.48, 8.19, 15.88], [0.0, 4.0, 16.74], [2.95, 10.2, 16.74], [1.24, 12.1, 17.39], [4.19, 5.9, 17.39], [2.95, 1.59, 18.04], [0.0, 7.8, 18.04], [1.48, 3.61, 18.9], [4.42, 9.81, 18.9], [2.95, 5.4, 19.34], [0.0, 11.6, 19.34], [4.66, 1.09, 19.99], [1.71, 7.3, 19.99], [0.0, 3.0, 20.64], [2.95, 9.2, 20.64], [4.42, 4.79, 21.07], [1.48, 10.99, 21.07], [0.0, 6.8, 21.93], [2.95, 0.6, 21.93], [1.24, 2.5, 22.58], [4.19, 8.7, 22.58], [2.95, 4.4, 23.23], [0.0, 10.6, 23.23], [1.48, 6.41, 24.09], [4.42, 0.21, 24.09], [2.95, 8.2, 24.53], [0.0, 2.0, 24.53], [4.66, 3.9, 25.18], [1.71, 10.1, 25.18], [0.0, 5.8, 25.83], [2.95, 12.01, 25.83], [4.42, 7.59, 26.27], [1.48, 1.38, 26.27], [0.0, 9.61, 27.12], [2.95, 3.4, 27.12], [1.38, 5.37, 27.68], [4.08, 11.5, 27.78], [2.94, 7.34, 28.56], [5.88, 0.94, 28.45], [1.32, 9.22, 29.62], [4.5, 3.06, 29.19], [2.87, 11.03, 29.76], [0.11, 4.88, 29.57], [5.06, 6.94, 30.18], [1.56, 0.43, 30.71], [1.14, 8.57, 32.07], [2.82, 2.5, 30.91], [3.89, 8.62, 32.18], [1.1, 5.03, 31.9], [5.15, 10.89, 30.82], [4.47, 1.75, 32.34], [3.81, 5.13, 31.5], [1.12, 2.09, 44.35], [2.59, 0.54, 42.91], [1.12, 2.1, 41.27], [2.59, 0.54, 39.7], [1.13, 2.12, 38.12], [2.62, 0.57, 36.57], [1.13, 2.08, 34.92], [2.54, 0.38, 33.38], [1.12, 11.4, 44.35], [2.59, 9.85, 42.91], [1.12, 11.4, 41.27], [2.59, 9.85, 39.7], [1.13, 11.39, 38.18], [2.6, 9.84, 36.58], [1.12, 11.42, 35.23], [2.44, 10.22, 33.47], [1.12, 8.3, 44.35], [2.59, 6.75, 42.91], [1.12, 8.3, 41.27], [2.59, 6.75, 39.7], [1.11, 8.27, 38.12], [2.59, 6.74, 36.48], [1.09, 8.28, 34.97], [2.49, 6.86, 33.34], [1.12, 5.2, 44.35], [2.59, 3.65, 42.91], [1.12, 5.2, 41.27], [2.59, 3.65, 39.7], [1.12, 5.19, 38.09], [2.6, 3.64, 36.49], [1.11, 5.22, 34.91], [2.57, 3.43, 33.24], [4.07, 2.09, 44.35], [5.54, 0.54, 42.91], [4.07, 2.1, 41.27], [5.54, 0.54, 39.7], [4.08, 2.12, 38.12], [5.56, 0.57, 36.61], [4.11, 2.06, 34.98], [5.99, 12.39, 33.07], [4.07, 11.4, 44.35], [5.54, 9.85, 42.91], [4.07, 11.4, 41.27], [5.54, 9.85, 39.7], [4.07, 11.4, 38.16], [5.53, 9.82, 36.58], [4.1, 11.44, 35.12], [5.59, 9.97, 33.47], [4.07, 8.3, 44.35], [5.54, 6.75, 42.91], [4.07, 8.3, 41.27], [5.54, 6.75, 39.7], [4.06, 8.28, 38.11], [5.52, 6.73, 36.51], [4.04, 8.3, 34.94], [5.53, 6.83, 32.99], [4.07, 5.2, 44.35], [5.54, 3.65, 42.91], [4.07, 5.2, 41.27], [5.54, 3.65, 39.7], [4.07, 5.2, 38.08], [5.55, 3.66, 36.47], [4.05, 5.21, 34.83], [5.57, 3.72, 33.39]], "largest_force_eV_per_A": 0.039}, "notes_on_the_results": {"warnings": ["CdSiAs₂'s bare levels, and so the dipole, are those of its partly filled plane, and may be far from a real surface's. So may the line-up, where the crystals hardly bond.", "The joined cell has rearranged, moving an atom of Cd in CdSiAs₂ by 3.2 Å, and another search could end elsewhere.", "The crystals have begun to react or mix, and the values include that. These atoms have lost at least half of their shortest bonds to their own crystal, and are bonded to the other: 1 As of CdSiAs₂ (from Cd to Re)."]}, "run_times": ["structure search with the learned potential PET-MAD and D3 (144 atoms): 507 s on 16 vCPUs (AMD EPYC).", "r²SCAN+rVV10 potentials and edges of a bulk crystal in our DFT code (8 atoms): 9 s on 16 vCPUs (Intel Xeon).", "HSE06 band edges of a bulk crystal in our DFT code (8 atoms): 12 s on 16 vCPUs (AMD EPYC).", "r²SCAN+rVV10 relaxation of a slab in our DFT code, 5 runs (64 to 144 atoms): 42 to 2,927 s each on 16 vCPUs (AMD EPYC, Intel Xeon).", "r²SCAN+rVV10 single point of a slab in our DFT code, 2 runs (144 atoms): 382 to 490 s each on 60 vCPUs (Intel Xeon).", "r²SCAN+rVV10 single point of a slab in our DFT code, 3 runs (64 to 80 atoms): 53 to 197 s each on 16 vCPUs (AMD EPYC)."]}